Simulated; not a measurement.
{"series": "Ordered monolayers: R–PO(OH)₂ → RPO₃* + H₂; bare Co(0001); 3.81 molecules per nm²", "what_changes": "the tail", "about": "These values are gathered from the members' own records, and the series may have further members that aren't given here. A pair of members is compared in the methods that have both. The methods disagree on it if two put it in opposite orders, each by more than any stated margin, and it's otherwise too close to tell if one is within that margin. Signs are counted likewise. A percentage is null where the mean size is within the margin. Agreement between methods doesn't show that they're right.", "quantities": [{"quantity": "the energy of the equation, per molecule, in eV", "methods_and_checks": ["Plane-wave PAW DFT in VASP 6.6.1, at 0 K with no vibrations. rev-vdW-DF2 relaxed the structures, and r²SCAN+rVV10, optB88-vdW and BEEF-vdW are single points on those. These calculations missed our marks against measured monolayers, as their changes of work function are off by 69 to 87%, mostly too negative, and their energies are unchecked. A second, harder search of 55 random layers found a packing over 0.1 eV lower for 3 of them, by up to 0.3 eV (16%). It moved their changes of work function, which depend strongly on the packing, by about 0.14 eV (12%) on average, and by up to 1.6 eV."], "members": [{"member": "R = butyl", "note": "This layer is overcrowded: in rev-vdW-DF2 that of 3.17 per nm², at -1.60 eV a molecule, is lower even per area.", "rev-vdW-DF2": -1.19, "r²SCAN+rVV10": -1.28, "optB88-vdW": -1.42, "BEEF-vdW": -0.64}, {"member": "R = phenyl", "rev-vdW-DF2": -1.6, "r²SCAN+rVV10": -1.74, "optB88-vdW": -1.84, "BEEF-vdW": -1.09}, {"member": "R = octyl", "rev-vdW-DF2": -1.51, "r²SCAN+rVV10": -1.6, "optB88-vdW": -1.88, "BEEF-vdW": -0.92}, {"member": "R = 1H,1H,2H,2H-perfluorodecyl", "rev-vdW-DF2": -1.97, "r²SCAN+rVV10": -2.43, "optB88-vdW": -2.63, "BEEF-vdW": -1.67}, {"member": "R = dodecyl", "rev-vdW-DF2": -1.82, "r²SCAN+rVV10": -1.88, "optB88-vdW": -2.31, "BEEF-vdW": -1.24}, {"member": "R = octadecyl", "rev-vdW-DF2": -2.32, "r²SCAN+rVV10": -2.39, "optB88-vdW": -3.04, "BEEF-vdW": -1.68}], "agreement": {"margin": 0.1, "all methods": {"on_each_member's_sign": {"agree": 6, "disagree": 0}, "on_each_pair's_order": {"agree": 13, "disagree": 0, "too_close_to_tell": 2}}, "r²SCAN+rVV10 against rev-vdW-DF2": {"on_each_member's_sign": {"agree": 6, "disagree": 0}, "on_each_pair's_order": {"agree": 13, "disagree": 0, "too_close_to_tell": 2}, "mean_difference": -0.152, "mean_absolute_difference_as_percent_of_the_mean_size": 8.7, "mean_absolute_difference_in_changes_between_members_as_percent_of_their_mean_size": 30.5}, "optB88-vdW against rev-vdW-DF2": {"on_each_member's_sign": {"agree": 6, "disagree": 0}, "on_each_pair's_order": {"agree": 14, "disagree": 0, "too_close_to_tell": 1}, "mean_difference": -0.452, "mean_absolute_difference_as_percent_of_the_mean_size": 26.0, "mean_absolute_difference_in_changes_between_members_as_percent_of_their_mean_size": 52.8}, "BEEF-vdW against rev-vdW-DF2": {"on_each_member's_sign": {"agree": 6, "disagree": 0}, "on_each_pair's_order": {"agree": 13, "disagree": 0, "too_close_to_tell": 2}, "mean_difference": 0.528, "mean_absolute_difference_as_percent_of_the_mean_size": 30.5, "mean_absolute_difference_in_changes_between_members_as_percent_of_their_mean_size": 27.2}}}, {"quantity": "the change of work function, in eV", "methods_and_checks": ["Plane-wave PAW DFT in VASP 6.6.1, at 0 K with no vibrations. rev-vdW-DF2 relaxed the structures, and r²SCAN+rVV10, optB88-vdW and BEEF-vdW are single points on those. These calculations missed our marks against measured monolayers, as their changes of work function are off by 69 to 87%, mostly too negative, and their energies are unchecked. A second, harder search of 55 random layers found a packing over 0.1 eV lower for 3 of them, by up to 0.3 eV (16%). It moved their changes of work function, which depend strongly on the packing, by about 0.14 eV (12%) on average, and by up to 1.6 eV."], "members": [{"member": "R = butyl", "note": "This layer is overcrowded: in rev-vdW-DF2 that of 3.17 per nm², at -1.60 eV a molecule, is lower even per area.", "rev-vdW-DF2": -0.87, "r²SCAN+rVV10": -0.82, "optB88-vdW": -0.78, "BEEF-vdW": -0.61}, {"member": "R = phenyl", "rev-vdW-DF2": -1.35, "r²SCAN+rVV10": -1.41, "optB88-vdW": -1.29, "BEEF-vdW": -1.11}, {"member": "R = octyl", "rev-vdW-DF2": -0.86, "r²SCAN+rVV10": -0.81, "optB88-vdW": -0.78, "BEEF-vdW": -0.61}, {"member": "R = 1H,1H,2H,2H-perfluorodecyl", "rev-vdW-DF2": 0.73, "r²SCAN+rVV10": 0.65, "optB88-vdW": 0.81, "BEEF-vdW": 0.99}, {"member": "R = dodecyl", "rev-vdW-DF2": -0.88, "r²SCAN+rVV10": -0.81, "optB88-vdW": -0.81, "BEEF-vdW": -0.63}, {"member": "R = octadecyl", "rev-vdW-DF2": -0.83, "r²SCAN+rVV10": -0.8, "optB88-vdW": -0.77, "BEEF-vdW": -0.58}], "agreement": {"margin": 0.3, "all methods": {"on_each_member's_sign": {"agree": 6, "disagree": 0}, "on_each_pair's_order": {"agree": 9, "disagree": 0, "too_close_to_tell": 6}}, "r²SCAN+rVV10 against rev-vdW-DF2": {"on_each_member's_sign": {"agree": 6, "disagree": 0}, "on_each_pair's_order": {"agree": 9, "disagree": 0, "too_close_to_tell": 6}, "mean_difference": 0.01, "mean_absolute_difference_as_percent_of_the_mean_size": 6.2, "mean_absolute_difference_in_changes_between_members_as_percent_of_their_mean_size": 10.4}, "optB88-vdW against rev-vdW-DF2": {"on_each_member's_sign": {"agree": 6, "disagree": 0}, "on_each_pair's_order": {"agree": 9, "disagree": 0, "too_close_to_tell": 6}, "mean_difference": 0.0733, "mean_absolute_difference_as_percent_of_the_mean_size": 8.0, "mean_absolute_difference_in_changes_between_members_as_percent_of_their_mean_size": 2.1}, "BEEF-vdW against rev-vdW-DF2": {"on_each_member's_sign": {"agree": 6, "disagree": 0}, "on_each_pair's_order": {"agree": 9, "disagree": 0, "too_close_to_tell": 6}, "mean_difference": 0.252, "mean_absolute_difference_as_percent_of_the_mean_size": 27.4, "mean_absolute_difference_in_changes_between_members_as_percent_of_their_mean_size": 1.2}}}]}